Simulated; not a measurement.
{"material": "Pm-3m LaZn(111) on R-3m KPrTe₂(0001)", "family": "metals on semiconductors and insulators", "design": {"substrate": "KPrTe2", "film": "LaZn", "fit": 1}, "method": "One abrupt interface between two stoichiometric slabs in vacuum, at 0 K, with the film strained to the substrate. Indices are on the axes of each space group's standard setting. Each crystal was relaxed beforehand in r²SCAN+rVV10 in VASP. The learned potential PET-MAD ranked its faces and endings, and with D3 chose the arrangement, and but for magnetic metals and some other magnets set the film's thinning and inner displacements and each slab's far face, which DFT holds as they are. r²SCAN+rVV10 in our DFT code (PAW, 480 eV, dipole correction) relaxed up to 6 Å on each side of the interface, and the same atoms of each slab alone, for up to three pairs of endings. The values are those of the pair with the highest work of separation less the cost of its two cuts, which is the potential's less what the bare slabs gain in DFT. Band edges are those of the unstrained bulk crystals in HSE06, plus any spin–orbit shift from r²SCAN in VASP, lined up by the atoms' potentials in each slab's middle, and followed to the interface along any field there.", "check_against_measurements": {"summary": "The barriers were compared with published measurements on 249 pairs, whatever face was measured and with a pair's two barriers related by its measured gap, and were 0.45 eV off for electrons and 0.53 for holes (root mean square), with the largest misses on wide gaps. Their differences between two substrates under one metal beat predicting none, though for electrons only narrowly without the gaps of over 5 eV, but those between two metals on one substrate didn't: they were 0.44 eV off against 0.38, though 70% of those measured at 0.2 eV or more had the right sign. The works were compared with those of 62 pairs, mostly from liquid drops on ceramics or glass and then raised by 28% (the median by which the solid metals' calculated surface energies exceed their liquids' measured surface tensions), and were 0.76 J/m² too high on average, most of all on nitrides, SiC and diamond, and their differences were worse than predicting none (1.04 against 0.54 J/m²). The dipole is unchecked. Where two metals' barriers were calculated to differ by 0.65 eV or more, the measured difference was typically a third of that, so a ranking of metals is the calculation's, and may not hold in real contacts. The 25 electron barriers that were calculated at 0.6 eV or less, with 1.5 eV or more for holes, were 0.5 eV too low on average. About a fifth of the library was added after this comparison: most of its magnets, ordered alloys and semimetals, every crystal of over 24 atoms, and those with Pr, Nd or a noble gas. Eleven electron barriers with those metals, seven of them Cr's, were then 0.77 eV off, or 0.43 without Cr on BN, which was 2.2 eV too low. Three more were stopped unfinished.", "properties": {"electron barrier": {"bar": "missed, with an error in a change of substrate of 0.63 eV, against a bar of 0.40 and 1.31 for predicting no change", "least_change_taken_as_resolved": "0.65 eV"}, "hole barrier": {"bar": "missed, with an error in a change of substrate of 0.80 eV, against a bar of 0.40 and 1.71 for predicting no change", "least_change_taken_as_resolved": "0.8 eV"}}, "failed": {"a barrier's change between two metals on one substrate": "an error of 0.44 eV, against a bar of 0.40 and 0.38 for predicting no change", "work of separation": "an error in a change of 1.04 J/m², against a bar of 0.45 and 0.54 for predicting no change"}}, "known_limit": "Against measurements of liquid metals on crystals with a gap, this method's works of separation did worse than predicting no change. They are those of ideal, clean faces, and can be many times the measured ones, above all on diamond, SiC and nitrides.", "warnings": ["The 4f electrons of Pr are held in the core, as for a trivalent atom, by pslibrary's PAW files with an added f projector that was set by agreement with VASP.", "In real KPrTe₂, 4f levels can lie inside this gap, which may then be narrower, and neither code has them.", "Nothing tests how far the two crystals would react in time, or whether this interface could be grown. Other faces, endings or oxygen contents can give very different values."], "caution": "Some of these results are doubtful; see the notes after them.", "substrate": {"formula": "KPrTe2", "space_group": "R-3m", "lattice_lengths_A": [4.626, 4.626, 24.361], "face": "(0001)", "cells_in_the_ending": 2, "outer_planes_before_relaxing": "K, Te₂ at 2.3 Å", "on_the_relaxed_bare_face": "each element's outermost atom lies at a depth of 0.0 Å for K, 1.9 Å for Te and 3.7 Å for Pr", "hse06_gap_eV": 1.6, "r2scan_rvv10_gap_without_spin_orbit_coupling_eV": 1.53, "spin_orbit_coupling_included": true, "bare_ionisation_energy_eV": 2.29, "bare_electron_affinity_eV": 0.69}, "film": {"formula": "LaZn", "space_group": "Pm-3m", "lattice_lengths_A": [3.736, 3.736, 3.736], "face": "(111)", "cells_in_the_ending": 1, "outer_planes_before_relaxing": "La, Zn at 1.1 Å, La at 2.2 Å", "on_the_relaxed_bare_face": "each element's outermost atom lies at a depth of 0.0 Å for La and 0.9 Å for Zn", "note": "The lattice lengths are the unstrained crystal's, and the bare levels the strained film's.", "bare_work_function_eV": 2.54}, "fit": "3 cells of LaZn(111) on 4 of KPrTe₂(0001), with [11-2] along [1-210], in 74.1 Å² and 84 atoms; the film is strained by +1.1% and +1.1% in the plane and −0.7% along its normal", "values": {"electron_barrier_eV": 0.2, "hole_barrier_eV": 1.4, "work_of_separation_J_per_m2": 0.76, "shortest_distance_across_A": 3.2, "interface_dipole_eV": 1.65}, "standard_errors": {"electron_barrier_eV": 0.2, "hole_barrier_eV": 0.2, "interface_dipole_eV": 0.2}, "definitions": {"electron_barrier_eV": "The substrate's conduction edge less the Fermi level.", "hole_barrier_eV": "The Fermi level less the substrate's valence edge.", "work_of_separation_J_per_m2": "The energy to part the interface into two relaxed slabs, with the film still strained.", "shortest_distance_across_A": "The shortest distance between an atom of the substrate and one of the film.", "interface_dipole_eV": "How far joining raises the film's levels against the substrate's, from where a common vacuum level puts them.", "standard_errors": "Rough allowances for tied endings, a field in a slab, charge in r²SCAN's bands or a semimetal's gap on the k-mesh. They aren't statistical, and leave out the method's own error."}, "search": ["the learned potential PET-MAD, with D3's dispersion, relaxed 32 placings of 2 pairs of endings, and has a work of separation of 0.81 J/m² for this one", "KPrTe₂(0001) is made neutral by a partly filled outer plane, and ends, before relaxing and in 2 cells of its face, in K, Te₂ at 2.3 Å", "LaZn ends, before relaxing and in one cell of its face, in La, Zn at 1.1 Å, La at 2.2 Å", "the potential has no spin, and was given La in place of Pr"], "other_endings": ["in the same DFT with LaZn ending in Zn, La at 1.1 Å, Zn at 2.2 Å, which ranks 0.15 J/m² behind: electron barrier 0.18 eV, hole barrier 1.42 eV, dipole +2.50 eV and work of separation 0.61 J/m², with a bare work function of 3.37 eV for LaZn and Zn–K nearest across (its joined cell's furthest atom, of Zn, moved 3.08 Å; less sure, for charge in r²SCAN's own bands, a rearranged joined cell and a slab that may have changed form)"], "bonding": "shortest distance across 3.20 Å (La–Te, the film's atom first); contacts within 1.17 times their covalent radii and 0.7 Å of both atoms' shortest: La–Te 9.4 per nm² at 3.20–3.48 Å, Zn–K 2.7 per nm² at 3.26–3.27 Å, La–K 5.4 per nm² at 3.47–3.79 Å", "structure": {"cell_A": [[-9.252, 0.0, 0.0], [4.626, -8.013, 0.0], [0.0, 0.0, 50.4]], "symbols": "K Te Te Pr Pr Te Te K K Te Te Pr Pr Te Te K K Te Te Pr Pr Te Te K K Te Te Pr Pr Te Te K K Te Te Pr Pr Te Te K K Te Te Pr Pr Te Te K Zn La Zn La Zn La Zn La Zn La Zn La Zn La Zn La Zn La Zn La Zn La Zn La Zn La Zn La Zn La Zn La Zn La Zn La", "substrate_atoms": 48, "positions_from_the_learned_potential_A": [[-2.34, -4.02, 7.07], [-4.65, -5.36, 9.01], [-2.29, -1.33, 8.99], [0.02, -2.67, 10.8], [-4.65, -2.68, 10.81], [-2.31, -4.01, 12.61], [-0.0, -0.0, 12.61], [-2.31, -1.34, 14.88], [-4.63, -5.34, 14.88], [-4.63, -2.67, 17.16], [0.0, -2.67, 17.16], [-6.94, -4.01, 18.94], [-2.31, -4.01, 18.94], [-2.31, -1.34, 20.73], [-4.63, -5.34, 20.73], [0.0, -2.67, 23.0], [-4.63, -2.67, 23.0], [-2.31, -4.01, 25.28], [-6.94, -4.01, 25.28], [-4.63, -5.32, 27.03], [-2.31, -1.33, 27.06], [0.02, -2.58, 28.93], [-4.61, -2.64, 29.05], [-2.06, -4.23, 30.86], [-4.65, -0.02, 7.07], [-6.96, -1.35, 9.01], [0.02, -5.33, 8.99], [2.33, -6.67, 10.8], [-2.33, -6.69, 10.81], [-4.63, -0.0, 12.61], [2.31, -4.01, 12.61], [0.0, -5.34, 14.88], [-6.94, -1.34, 14.88], [-2.31, -6.68, 17.16], [2.31, -6.68, 17.16], [-9.25, -0.0, 18.94], [-4.63, -0.0, 18.94], [-0.0, -5.34, 20.73], [-6.94, -1.34, 20.73], [2.31, -6.68, 23.0], [-2.31, -6.68, 23.0], [0.0, -8.01, 25.28], [-4.63, -8.01, 25.28], [-6.93, -1.35, 27.03], [0.01, -5.34, 27.1], [2.44, -6.72, 28.92], [-2.46, -6.77, 28.87], [-0.01, -7.58, 30.85], [1.53, -7.95, 43.33], [-1.56, -2.61, 42.74], [-4.63, -2.6, 41.73], [1.53, -7.94, 40.43], [-1.55, -2.6, 39.52], [-4.64, -2.6, 38.41], [1.53, -7.95, 37.34], [-1.48, -2.46, 36.33], [-4.41, -2.5, 35.39], [1.4, -7.55, 34.22], [-1.79, -1.99, 33.23], [-4.81, -2.59, 32.5], [-7.72, -2.61, 43.33], [-6.18, -5.28, 42.74], [-0.01, -5.28, 41.73], [-7.72, -2.6, 40.43], [-6.18, -5.27, 39.52], [-0.01, -5.28, 38.41], [-7.72, -2.6, 37.34], [-6.07, -5.22, 36.26], [-0.15, -5.35, 35.51], [1.12, -2.98, 34.14], [-5.68, -5.62, 33.03], [2.24, -4.08, 30.77], [-3.1, -5.28, 43.33], [-1.56, -7.95, 42.74], [-4.63, -7.95, 41.73], [-3.1, -5.27, 40.43], [-1.55, -7.94, 39.52], [-4.64, -7.95, 38.41], [-3.1, -5.28, 37.34], [-6.33, -0.09, 36.28], [4.53, -7.94, 34.52], [-2.85, -5.4, 34.24], [-6.86, -0.33, 33.2], [-0.07, -0.07, 31.25]], "relaxed_positions_A": [[-2.34, -4.02, 7.07], [-4.65, -5.36, 9.01], [-2.29, -1.33, 8.99], [0.02, -2.67, 10.8], [-4.65, -2.68, 10.81], [-2.31, -4.01, 12.61], [0.0, 0.0, 12.61], [-2.31, -1.34, 14.88], [-4.63, -5.34, 14.88], [-4.63, -2.67, 17.16], [0.0, -2.67, 17.16], [-6.94, -4.01, 18.94], [-2.31, -4.01, 18.94], [-2.31, -1.34, 20.73], [-4.63, -5.34, 20.73], [0.0, -2.67, 23.0], [-4.63, -2.67, 23.0], [-2.31, -4.01, 25.28], [-6.94, -4.01, 25.28], [-4.63, -5.31, 27.02], [-2.32, -1.32, 27.05], [0.0, -2.56, 28.88], [-4.63, -2.66, 28.99], [-2.07, -4.26, 30.78], [-4.65, -0.02, 7.07], [-6.96, -1.35, 9.01], [0.02, -5.33, 8.99], [2.33, -6.67, 10.8], [-2.33, -6.69, 10.81], [-4.63, 0.0, 12.61], [2.31, -4.01, 12.61], [0.0, -5.34, 14.88], [-6.94, -1.34, 14.88], [-2.31, -6.68, 17.16], [2.31, -6.68, 17.16], [-9.25, 0.0, 18.94], [-4.63, 0.0, 18.94], [0.0, -5.34, 20.73], [-6.94, -1.34, 20.73], [2.31, -6.68, 23.0], [-2.31, -6.68, 23.0], [0.0, -8.01, 25.28], [-4.63, -8.01, 25.28], [-6.94, -1.35, 27.02], [-0.01, -5.34, 27.05], [2.41, -6.68, 28.86], [-2.45, -6.76, 28.81], [-0.01, -7.62, 30.77], [1.43, -8.02, 43.41], [-1.65, -2.68, 42.83], [-4.73, -2.67, 41.81], [1.43, -8.02, 40.52], [-1.64, -2.67, 39.61], [-4.73, -2.67, 38.5], [1.44, -8.02, 37.43], [-1.68, -2.59, 36.33], [-4.76, -2.69, 35.44], [1.32, -7.79, 34.26], [-1.65, -2.1, 33.18], [-4.7, -2.64, 32.45], [-7.82, -2.68, 43.41], [-6.28, -5.35, 42.83], [-0.1, -5.35, 41.81], [-7.82, -2.67, 40.52], [-6.27, -5.34, 39.61], [-0.11, -5.35, 38.5], [-7.82, -2.67, 37.43], [-6.17, -5.43, 36.36], [-0.13, -5.35, 35.52], [1.28, -2.88, 34.22], [-5.86, -5.61, 33.09], [2.22, -4.06, 30.69], [-3.19, -5.35, 43.41], [-1.65, -8.02, 42.83], [-4.73, -8.02, 41.81], [-3.19, -5.34, 40.52], [-1.64, -8.01, 39.61], [-4.73, -8.02, 38.5], [-3.19, -5.35, 37.43], [-6.38, -0.09, 36.36], [4.49, -8.01, 34.48], [-2.99, -5.4, 34.27], [-6.76, -0.28, 33.16], [-0.05, 0.01, 31.16]], "largest_force_eV_per_A": 0.064}, "notes_on_the_results": {"warnings": ["KPrTe₂'s bare levels, and so the dipole, are those of its partly filled plane, and may be far from a real surface's. So may the line-up, where the crystals hardly bond.", "The Fermi level has reached r²SCAN's own conduction band, whose carriers hold it back, so the barriers are less sure. The edges are read just behind the relaxed atoms.", "The joined cell has rearranged, moving an atom of La in LaZn by 3.0 Å, and another search could end elsewhere.", "The crystals have begun to react or mix, and the values include that. These atoms have lost at least half of their shortest bonds to their own crystal, and are bonded to the other: 1 La of LaZn (from Zn to Te).", "In the joined cell, through much of the slab of LaZn, some distances between neighbours have changed by about 0.5 Å beyond any strain, so it may no longer have the structure that is named."]}, "run_times": ["structure search with the learned potential PET-MAD and D3 (84 atoms): 133 s on 16 vCPUs (AMD EPYC).", "r²SCAN+rVV10 potentials and edges of a bulk crystal in our DFT code (4 atoms): 7 s on 16 vCPUs (Intel Xeon).", "HSE06 band edges of a bulk crystal in our DFT code (4 atoms): 36 s on 16 vCPUs (AMD EPYC).", "r²SCAN+rVV10 relaxation of a slab in our DFT code, 5 runs (36 to 84 atoms): 36 to 480 s each on 16 vCPUs (AMD EPYC, Intel Xeon).", "r²SCAN+rVV10 single point of a slab in our DFT code, 5 runs (36 to 84 atoms): 58 to 253 s each on 16 vCPUs (AMD EPYC, Intel Xeon)."]}